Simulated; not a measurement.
{"what": "One Ar atom of 15 eV hits Si(100)-(2×1), with one Cl on each dimer atom, along the normal, as an ion from a plasma would", "aimed_at": "a point 0.1 Å from the highest atom, which is Cl", "series": "Other records change one of the energy, the projectile, the angle, the aim and the surface.", "method": "Born–Oppenheimer dynamics on r²SCAN forces from plane-wave PAW DFT in VASP, at a cutoff of 400 eV, with the PAW files Si_GW, H_GW, Cl_h and Ar_GW, the Γ point, Gaussian smearing of 0.08 eV and no dipole correction. Our script moved the atoms by velocity Verlet, with a varying time step. The slab was relaxed in r²SCAN, to forces of 0.03 eV/Å, and starts at rest, with no thermal or zero-point motion. The Ar arrives as a neutral atom with 15 eV far from the surface, and stands for an ion that has been neutralised on its way in. The atoms at the slab's back are on weak springs, with friction and a mass of at least 16 daltons, so that they take up the shock as a deep solid would. Atoms over 6.1 Å to the side of the first contact have a weaker friction, which takes up what would have spread sideways, unless the projectile has touched them or they're off their sites. Spin-polarised states are tried as atoms come loose. They're also tried every 70 steps while a bond is broken. If a trial's state is lower, and the atom or group that gains the moment is loose, that gets the difference back as motion, having been pulled back by too high a state. Otherwise the difference is lost. Whatever comes clear of the slab is taken out of the cell, and its energy is corrected for the rest of its way by calculating it and the slab apart. The run ends 60 fs after the last atom had 1 eV or was on its way out, or at a limit of time or steps. It goes on for up to 510 fs after the hardest collision while a halogen, or a projectile heavier than He, is driven in and most of the energy is potential, since it may then rebound. If a bond has changed, an atom other than H is over 2 Å from its place, or the slab has gained or lost an atom, it's then relaxed with its back held, which is a sudden quench.", "surface": "The slab was cut from the bulk crystal, with 7 atomic layers and an H-capped back. The lowest 2 layers and their H are held. For this impact it was repeated sideways, to 2 times the area and thickened by 2.7 Å of its crystal. The cell is Si₁₄₄Cl₁₆H₃₂, over 236 Å², and 13.6 Å thick. Here only 64 atoms count as its back, and the rest are free.", "known_errors": "This is one trajectory, and no yield or mean. The first collision changes smoothly with the aim and the energy, but what leaves and what damage stays can change wholly with a shift of a few tenths of an Å, as a real surface's vibrations would bring. The surface is undamaged, where one under a plasma is soon disordered. The electrons stay in their ground state, so an ion's neutralisation energy and any heating of the electrons are left out. The usual cells' sizes and frictions were tested with the learned potential NEP89 and a ZBL repulsion, on 780 impacts of Ar at 25 to 75 eV on 13 surfaces, against cells of about 800 to 1,500 atoms, which for the amorphous ones were wider but no deeper. The projectile's fate was the same in 97%, and the energy that it kept differed by a mean 0.4% of the impact's. Where either cell lost an atom off its top, both lost as many in about 70%. The counts of broken bonds differed by 28% of their mean. This sort of impact hasn't been checked against measurements.", "depths": "Depths count down from the host's top, which is the highest atom of its own elements in the slab at rest, outside any loose molecule, and are negative above that. Bonds are judged by distance.", "first_atoms_near_the_line_of_flight_in_r²SCAN": [{"atom": "Cl", "depth_Å": -1.93, "off_the_line_by_Å": 0.1, "bonded_to": "1 Si", "its_shortest_bond_Å": 2.06, "Bader_charge_e": -0.73}, {"atom": "Si", "depth_Å": 0.0, "off_the_line_by_Å": 0.67, "bonded_to": "3 Si and 1 Cl", "its_shortest_bond_Å": 2.06, "Bader_charge_e": 0.68}, {"atom": "Si", "depth_Å": 1.21, "off_the_line_by_Å": 1.83, "bonded_to": "4 Si", "its_shortest_bond_Å": 2.35}, {"atom": "Si", "depth_Å": 3.84, "off_the_line_by_Å": 1.97, "bonded_to": "4 Si", "its_shortest_bond_Å": 2.37}], "outcome_in_r²SCAN": "The Ar is reflected, and keeps 0.38 eV (2.5% of its energy). Nothing else leaves within 386 fs. No bond is left broken or new.", "the_trajectory_in_r²SCAN": {"fs": 386, "steps": 142, "the_projectile's_greatest_depth_Å": -3.3, "its_closest_approaches_Å": {"Cl": 1.77}, "what_came_clear": [{"what": "Ar", "through": "the top", "clear_after_fs": 164, "kinetic_energy_far_away_eV": 0.38, "degrees_from_the_normal": 26, "turned_by_degrees": 154, "cost_of_the_rest_of_its_way_when_taken_out_eV": 0.01}], "greatest_kinetic_energy_of_one_of_the_slab's_atoms_eV": {"Si": {"in_the_trajectory": 6.53, "from_a_head-on_collision_of_two_free_atoms": 14.54}, "Cl": {"in_the_trajectory": 6.25, "from_a_head-on_collision_of_two_free_atoms": 14.95}}, "where_the_energy_is_at_the_end_eV": {"the_motion_of_all_that_left": 0.38, "the_motion_of_all_that_stayed": 5.33, "potential_energy": 6.69, "taken_up_by_friction": 2.73, "lost_by_the_total's_error": -0.14}, "some_steps": {"columns": ["fs", "the projectile's depth, Å", "its kinetic energy, eV", "its nearest atom, Å", "the slab's kinetic energy, eV", "the potential energy, eV"], "rows": [[1.3, -5.63, 15.01, "Cl 3.70", 0.0, -0.01], [8.9, -4.98, 14.95, "Cl 3.05", 0.0, 0.06], [16.6, -4.33, 14.02, "Cl 2.41", 0.02, 0.98], [25.1, -3.7, 8.12, "Cl 1.86", 0.91, 6.0], [29.6, -3.46, 3.34, "Cl 1.77", 3.31, 8.42], [62.1, -3.52, 0.4, "Cl 3.41", 9.75, 4.87], [103.6, -4.04, 0.4, "Cl 3.91", 4.65, 9.99], [145.6, -4.56, 0.39, "Cl 4.02", 4.26, 10.28], [187.6, null, null, null, 5.8, 8.45], [355.6, null, null, null, 6.46, 5.93]]}}, "the_hardest_collision": {"about": "The step with the greatest force on the projectile, before anything had left. Its potential energy counts from the slab at rest and the projectile far away, and is a single point in each method on r²SCAN's structures. ", "fs": 29.6, "depth_Å": -3.46, "nearest_atom": "Cl", "distance_Å": 1.77, "r²SCAN_force_eV_per_Å": 23.0, "the_projectile's_kinetic_energy_eV": 3.34, "potential_energy_eV": {"r²SCAN": 8.42, "r²SCAN+rVV10": 8.33, "PBEsol": 7.83, "RPBE": 8.54}, "the_methods'_spread": "0.71 eV, which is 5% of the impact's energy", "potential_energy_in_tests_eV": {"r²SCAN with more k-points": 8.43}}, "starting_structure": {"about": "36 atoms at and beneath the first contact, relaxed in r²SCAN. All places are in Cartesian Å, with x and y from the aim, and z from the host's top. The line of flight crosses x = y = 0 at z = 1.93.", "cell": [[10.872, 10.872, 0.0], [-10.872, 10.872, 0.0], [0.0, 0.0, 27.6]], "r²SCAN_gap_on_these_k-points_eV": 1.22, "atoms": ["Cl 2.60 -2.73 1.94", "Cl -2.83 2.70 1.94", "Cl 5.32 -0.01 1.94", "Cl -0.11 5.42 1.94", "Cl -0.11 -5.45 1.94", "Cl -5.55 -0.01 1.94", "Cl -0.09 -0.03 1.93", "Cl 2.62 2.69 1.93", "Cl -2.81 -2.75 1.93", "Si 2.11 -2.24 0.00", "Si -3.32 3.20 0.00", "Si 4.83 0.48 0.00", "Si -0.60 -4.96 0.00", "Si -0.60 5.91 0.00", "Si 0.40 -0.53 0.00", "Si 3.12 2.19 0.00", "Si -2.31 -3.25 0.00", "Si 3.91 -1.32 -1.21", "Si 1.19 -4.04 -1.21", "Si -1.53 4.12 -1.21", "Si -4.24 1.40 -1.21", "Si 1.33 1.27 -1.21", "Si -1.39 -1.45 -1.21", "Si 4.04 3.98 -1.21", "Si -4.11 -4.17 -1.21", "Si -0.10 2.69 -2.45", "Si -2.82 -0.02 -2.45", "Si 2.62 -0.03 -2.69", "Si -0.10 -2.75 -2.69", "Si -1.46 1.33 -3.84", "Si 1.26 4.05 -3.84", "Si -4.17 -1.39 -3.84", "Si 1.26 -1.39 -4.02", "Si 3.98 1.33 -4.02", "Si -1.45 -4.11 -4.02", "Si -0.12 0.00 -5.29"]}, "run_times": ["r²SCAN relaxation in VASP (192 atoms): 1,309 s on 32 vCPUs (AMD EPYC).", "single points of a free atom or molecule in VASP, in several spin states (r²SCAN) (1 atoms): 32 s on 16 vCPUs (AMD EPYC).", "a leg of a r²SCAN trajectory in VASP, 2 runs (193 atoms): 6,683 to 7,273 s each on 32 vCPUs (AMD EPYC).", "single points in VASP (r²SCAN, r²SCAN+rVV10, PBEsol, RPBE), 2 runs (192 to 193 atoms): 542 to 635 s each on 32 vCPUs (AMD EPYC).", "single points of a free atom or molecule in VASP, in several spin states (r²SCAN, r²SCAN+rVV10, PBEsol, RPBE) (1 atoms): 54 s on 16 vCPUs (AMD EPYC).", "r²SCAN single point in VASP, with Bader's charges by critic2 (192 atoms): 836 s on 32 vCPUs (Intel Xeon).", "single point in VASP (r²SCAN), 2 runs (192 to 193 atoms): 911 to 1,019 s each on 32 vCPUs (AMD EPYC, Intel Xeon)."]}